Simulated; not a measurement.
{"subject": "Diffusion of F along the Σ3 (112)[1-10] symmetric tilt boundary of Mo (bcc)", "series": ["Solutes and the host's own atoms diffusing along the Σ3 (112)[1-10] symmetric tilt boundary of Mo (bcc), in which the moving element changes", "Diffusion of F along grain boundaries of Mo (bcc), in which the boundary changes", "Diffusion of F along the Σ3 (112)[1-10] symmetric tilt boundary of metals, in which the host changes"], "method": "Plane-wave PAW r²SCAN, at a cutoff of 570 eV, with no spin–orbit coupling, zero-point energy, tunnelling or entropy. The periodic cell has 120 sites and one defect, 8.9 Å from its images. Its size is fixed, as are the atoms at its second boundary, 12.9 Å away. The perfect crystal's cell has 128 sites, and meshes that are about as dense. A learned potential proposed the defect's forms and the hops between them, some of several atoms at once, within about 4.5 Å of the boundary. An optimiser of ours then relaxed on r²SCAN's forces the forms that might be lowest, and the forms and saddles of the lowest routes, aiming at 0.03 eV/Å, on 6 k-points and with a Gaussian smearing of 0.25 eV. Those runs had no spin. Hops in which atoms pass from site to site in a ring round the cell were left out. Each relaxed hop was traced from end to end, in steps that move no atom by more than about 1 Å, so a short one may have no points but its ends and its top. No frequencies were calculated. Each energy is a single point on 30 k-points, with a search for lower electronic states, extrapolated from a smearing of 0.15 eV. There the program solves a few k-points and interpolates to the rest, and the search's trials take a coarser mesh. The other methods are such single points on r²SCAN's deciding structures, on 30 k-points, scaled to their own volume of Mo: PBEsol (510 eV, lengths × 0.9932) and RPBE (510 eV, lengths × 1.008). Lengths, charges and moments are r²SCAN's. A route is a chain of hops that carries F on without end, at least partly along the named direction, and its migration barrier is its highest point over that defect's lowest form. A guest and its vacancy or extra atom travel together, within about half the cell's width, so routes on which they part are left out. Each activation energy counts from the lowest state in its own cell, so where the boundary binds the mover it can have a higher one than the crystal and still carry more. An activation energy adds the cost of forming that defect from the lowest state of F in the same cell, with the host's atoms taken from or given to the perfect crystal.", "known_errors": "In random cases without a gap, a second search, twice as hard and on another potential, changed the easiest direction's value by 0.03 eV on average (2% of the mean value), and by over 0.1 eV in 4 of 32, and the other direction's by 0.02 eV on average (1% of the mean value), and by over 0.1 eV in 3 of 32. In tests, mostly of metals' grain boundaries, a new search in a cell of about twice the area changed the easiest direction's value by 0.15 eV on average (8% of the mean value), and by over 0.1 eV in 7 of 12, and the other direction's by 0.13 eV on average (6% of the mean value), and by over 0.1 eV in 3 of 11. One ordered boundary or interface at 0 K isn't a real one, which is more disordered and has many routes.", "lab_check": "This sort missed its lab check, of activation energies in metals. Differences between guests in one metal were off by 0.41 eV, or 148% of their measured size. Differences between metals' self-diffusion were off by 0.50 eV, or 54% of their measured size. Most guests' measurements are of the triple product, which includes segregation, and were compared with the route's top over the guest in the perfect crystal. The median of three of our higher-energy boundaries stood for a polycrystal. Each was taken in its easiest direction, though a real polycrystal needs the harder ones too.", "clean_boundary": {"method": "r²SCAN", "crystal": "bcc", "sigma": 3, "disorientation_deg": 60.0, "energy_J_m2": 0.627, "excess_volume_A": 0.07, "work_of_separation_J_m2": 5.64, "roomiest_hole_radius_A": 1.95, "roomiest_hole_radius_in_the_bulk_A": 1.76, "repeat_in_coincidence_cells": 1, "found_by": "A search of 3,682 trials on interatomic potentials, ranked by the learned PET-MAD, varied the grains' slide, the boundary's number of atoms and its repeat, at the crystal's composition. r²SCAN relaxed the lowest candidates, and this is the lowest of those that ended soundly, or the simplest that ties with it."}, "in_the_perfect_crystal": [{"defect": "F on a site", "searched": {"PET-MAD": {"starts": 5, "forms": 1}, "r²SCAN": {"forms": 1}}, "forms": [{"form": "A", "F": {"neighbours_A": {"Mo": [2.16, 2.32, 2.32, 2.33, 2.33]}, "next_atom_beyond_those_A": 3.35, "Voronoi_volume_A3": 14.7, "from_the_nearest_Mo_site_A": 1.08, "Bader_charge_e": -0.79}, "over_the_lowest_form_eV": {"r²SCAN": 0.0}}], "lowest_form_over_the_lowest_state_of_F_here_eV": {"r²SCAN": 0.0, "PBEsol": 0.0, "RPBE": 0.0}}, {"defect": "F in place of Mo, with one Mo vacancy", "not_calculated": "The learned potential put this defect's forms, and any routes that it found, over 1 eV above another's."}, {"defect": "F as an interstitial", "searched": {"PET-MAD": {"starts": 18, "forms": 1, "paths": 12}, "r²SCAN": {"forms": 1, "paths": 4}}, "forms": [{"form": "A", "F": {"neighbours_A": {"Mo": [2.03, 2.03, 2.03, 2.04]}, "next_atom_beyond_those_A": 2.9, "Voronoi_volume_A3": 11.0, "Bader_charge_e": -0.82}, "over_the_lowest_form_eV": {"r²SCAN": 0.0}}], "lowest_form_over_the_lowest_state_of_F_here_eV": {"r²SCAN": 0.35, "PBEsol": 0.41, "RPBE": 0.51}, "main_hops": [{"hop": 1, "between_forms": ["A", "A"], "atoms_that_move_A": [["F", 1.58]], "F_at_the_top": {"neighbours_A": {"Mo": [1.99, 1.99, 2.07, 2.35, 2.36]}, "next_atom_beyond_those_A": 2.78, "Voronoi_volume_A3": 11.0, "Bader_charge_e": -0.83}, "top_over_its_two_ends_eV": {"r²SCAN": [0.22, 0.22]}, "top_over_the_lowest_form_eV": {"r²SCAN": 0.22}}], "lowest_route_in_any_direction": {"hops_in_a_repeat": 2, "repeat_A": 3.15, "highest_hop": 1, "migration_barrier_eV": {"r²SCAN": 0.22, "PBEsol": 0.24, "RPBE": 0.21}}}], "at_the_boundary": [{"defect": "F on a site", "searched": {"PET-MAD": {"starts": 20, "forms": 5}, "r²SCAN": {"forms": 1}}, "forms": [{"form": "A", "F": {"height_A": 0.67, "neighbours_A": {"Mo": [2.13, 2.3, 2.33, 2.33]}, "next_atom_beyond_those_A": 3.01, "Voronoi_volume_A3": 15.2, "from_the_nearest_Mo_site_A": 0.88, "Bader_charge_e": -0.79}, "over_the_lowest_form_eV": {"r²SCAN": 0.0}}], "lowest_form_over_the_lowest_state_of_F_here_eV": {"r²SCAN": 0.22, "PBEsol": 0.12, "RPBE": 0.0}}, {"defect": "F in place of Mo, with one Mo vacancy", "not_calculated": "The learned potential put this defect's forms, and any routes that it found, over 1 eV above another's."}, {"defect": "F as an interstitial", "searched": {"PET-MAD": {"starts": 62, "forms": 10, "paths": 260}, "r²SCAN": {"forms": 5, "paths": 8, "further_tops_looked_at": 14}}, "forms": [{"form": "A", "F": {"height_A": 0.0, "neighbours_A": {"Mo": [2.09, 2.09, 2.17, 2.18, 2.18]}, "next_atom_beyond_those_A": 2.65, "Voronoi_volume_A3": 10.9, "Bader_charge_e": -0.83}, "over_the_lowest_form_eV": {"r²SCAN": 0.0}}, {"form": "B", "F": {"height_A": 0.0, "neighbours_A": {"Mo": [2.04, 2.04, 2.05, 2.08]}, "next_atom_beyond_those_A": 2.92, "Voronoi_volume_A3": 11.5, "Bader_charge_e": -0.82}, "over_the_lowest_form_eV": {"r²SCAN": 0.32}}, {"form": "C", "F": {"height_A": 1.26, "neighbours_A": {"Mo": [2.05, 2.05, 2.06, 2.07]}, "next_atom_beyond_those_A": 2.84, "Voronoi_volume_A3": 11.7, "Bader_charge_e": -0.82}, "over_the_lowest_form_eV": {"r²SCAN": 0.64}}, {"form": "D", "F": {"height_A": 0.86, "neighbours_A": {"Mo": [2.03, 2.03, 2.07, 2.08]}, "next_atom_beyond_those_A": 2.86, "Voronoi_volume_A3": 11.3, "Bader_charge_e": -0.82}, "over_the_lowest_form_eV": {"r²SCAN": 0.67}}, {"form": "E", "F": {"height_A": 2.01, "neighbours_A": {"Mo": [2.06, 2.08, 2.08, 2.11]}, "next_atom_beyond_those_A": 2.8, "Voronoi_volume_A3": 11.7, "Bader_charge_e": -0.82}, "over_the_lowest_form_eV": {"r²SCAN": 0.88}}], "lowest_form_over_the_lowest_state_of_F_here_eV": {"r²SCAN": 0.0, "PBEsol": 0.0, "RPBE": 0.04}, "main_hops": [{"hop": 1, "between_forms": ["A", "B"], "atoms_that_move_A": [["F", 1.28]], "F_at_the_top": {"height_A": 0.0, "neighbours_A": {"Mo": [2.06, 2.06, 2.06, 2.41, 2.5, 2.51]}, "next_atom_beyond_those_A": 3.02, "Voronoi_volume_A3": 11.2, "Bader_charge_e": -0.83}, "top_over_its_two_ends_eV": {"r²SCAN": [0.56, 0.24]}, "top_over_the_lowest_form_eV": {"r²SCAN": 0.56}}, {"hop": 2, "between_forms": ["A", "B"], "atoms_that_move_A": [["F", 1.7]], "F_at_the_top": {"height_A": 0.0, "neighbours_A": {"Mo": [2.06, 2.07, 2.07, 2.41, 2.5, 2.5]}, "next_atom_beyond_those_A": 3.02, "Voronoi_volume_A3": 11.2, "Bader_charge_e": -0.83}, "top_over_its_two_ends_eV": {"r²SCAN": [0.56, 0.24]}, "top_over_the_lowest_form_eV": {"r²SCAN": 0.56}}, {"hop": 3, "between_forms": ["B", "D"], "atoms_that_move_A": [["F", 1.01]], "F_at_the_top": {"height_A": 0.62, "neighbours_A": {"Mo": [2.01, 2.03, 2.06, 2.26, 2.53]}, "next_atom_beyond_those_A": 2.83, "Voronoi_volume_A3": 11.4, "Bader_charge_e": -0.83}, "top_over_its_two_ends_eV": {"r²SCAN": [0.39, 0.04]}, "top_over_the_lowest_form_eV": {"r²SCAN": 0.71}}, {"hop": 4, "between_forms": ["D", "D"], "atoms_that_move_A": [["F", 1.2]], "F_at_the_top": {"height_A": 1.01, "neighbours_A": {"Mo": [2.01, 2.05, 2.05, 2.34, 2.35]}, "next_atom_beyond_those_A": 2.74, "Voronoi_volume_A3": 11.1, "Bader_charge_e": -0.83}, "top_over_its_two_ends_eV": {"r²SCAN": [0.18, 0.18]}, "top_over_the_lowest_form_eV": {"r²SCAN": 0.86}}, {"hop": 5, "between_forms": ["D", "C"], "atoms_that_move_A": [["F", 1.27]], "F_at_the_top": {"height_A": 0.97, "neighbours_A": {"Mo": [1.99, 2.02, 2.1, 2.32, 2.41]}, "next_atom_beyond_those_A": 2.86, "Voronoi_volume_A3": 11.4, "Bader_charge_e": -0.83}, "top_over_its_two_ends_eV": {"r²SCAN": [0.19, 0.22]}, "top_over_the_lowest_form_eV": {"r²SCAN": 0.86}}, {"hop": 6, "between_forms": ["E", "C"], "atoms_that_move_A": [["F", 0.95]], "F_at_the_top": {"height_A": 1.85, "neighbours_A": {"Mo": [2.05, 2.06, 2.09, 2.25]}, "next_atom_beyond_those_A": 2.55, "Voronoi_volume_A3": 11.7, "Bader_charge_e": -0.83}, "top_over_its_two_ends_eV": {"r²SCAN": [0.02, 0.26]}, "top_over_the_lowest_form_eV": {"r²SCAN": 0.9}}, {"hop": 7, "between_forms": ["D", "E"], "atoms_that_move_A": [["F", 2.29], ["Mo", 0.84]], "F_at_the_top": {"height_A": 1.34, "neighbours_A": {"Mo": [2.05, 2.05, 2.06, 2.18]}, "next_atom_beyond_those_A": 2.52, "Voronoi_volume_A3": 11.2, "Bader_charge_e": -0.83}, "top_over_its_two_ends_eV": {"r²SCAN": [0.34, 0.14]}, "top_over_the_lowest_form_eV": {"r²SCAN": 1.01}}], "lowest_route_along_[1-10]": {"hops_in_a_repeat": 5, "repeat_A": {"[1-10]": 4.46, "[11-1]": 0.0}, "highest_hop": 4, "migration_barrier_eV": {"r²SCAN": 0.86, "PBEsol": 0.84, "RPBE": 0.77}}, "lowest_route_along_[11-1]": {"hops_in_a_repeat": 3, "repeat_A": {"[1-10]": 0.0, "[11-1]": 2.73}, "highest_hop": 7, "migration_barrier_eV": {"r²SCAN": 1.01, "PBEsol": 0.95, "RPBE": 0.89}}}], "result": {"in the perfect crystal": {"carried_in_r²SCAN_by": "F as an interstitial", "activation_energy_eV": {"r²SCAN": 0.57, "PBEsol": 0.65, "RPBE": 0.71}}, "along [1-10]": {"carried_in_r²SCAN_by": "F as an interstitial", "activation_energy_eV": {"r²SCAN": 0.86, "PBEsol": 0.84, "RPBE": 0.81}}, "along [11-1]": {"carried_in_r²SCAN_by": "F as an interstitial", "activation_energy_eV": {"r²SCAN": 1.01, "PBEsol": 0.95, "RPBE": 0.92}}, "segregation_energy_eV_negative_if_bound": {"r²SCAN": -0.98, "PBEsol": -0.82, "RPBE": -0.71}, "easiest_top_over_the_lowest_state_in_the_perfect_crystal_eV": {"r²SCAN": -0.12, "PBEsol": 0.02, "RPBE": 0.1}, "easiest_direction_less_the_perfect_crystal_eV": {"r²SCAN": 0.29, "PBEsol": 0.19, "RPBE": 0.1}, "agreement": "The methods agree on the sign. In r²SCAN, PBEsol and RPBE the activation energy is higher along the boundary. They span 0.19 eV, or 66% of the largest.", "with_the_segregation_energy_counted": {"about": "That difference plus the segregation energy is the change in the activation energy of the flux of F, while it's dilute and in equilibrium with the perfect crystal. A strongly bound one soon fills its sites, and then gains less.", "easiest_direction_less_the_perfect_crystal_eV": {"r²SCAN": -0.69, "PBEsol": -0.63, "RPBE": -0.62}, "agreement": "The methods agree on the sign. In r²SCAN, PBEsol and RPBE that flux has a lower activation energy along the boundary. They span 0.07 eV, or 10% of the largest."}, "log10_rates": {"about": "The common logarithm of (kT/h) exp(−E/kT), per second, with that activation energy as E. The prefactor is assumed, and entropies and correlation are left out, so it may be off by a few powers of ten.", "at_100_C": {"easiest direction": {"r²SCAN": 1.3, "PBEsol": 1.5, "RPBE": 2.0, "spread": 0.7}, "perfect crystal": {"r²SCAN": 5.2, "PBEsol": 4.1, "RPBE": 3.3, "spread": 1.9}}, "at_400_C": {"easiest direction": {"r²SCAN": 6.7, "PBEsol": 6.9, "RPBE": 7.1, "spread": 0.4}, "perfect crystal": {"r²SCAN": 8.9, "PBEsol": 8.3, "RPBE": 7.8, "spread": 1.1}}}}, "structures": {"of": "F as an interstitial, at the boundary, relaxed in r²SCAN", "cell_A": [[8.9117, 0.0, 0.0], [4.4559, 8.186, 0.0], [0.0, 0.0, 25.8702]], "boundary_at_z_A": 12.94, "symbols": "Mo Mo Mo Mo Mo Mo Mo Mo Mo Mo Mo Mo Mo Mo Mo Mo Mo Mo Mo Mo Mo Mo Mo Mo Mo Mo Mo Mo Mo Mo Mo Mo Mo Mo Mo Mo Mo Mo Mo Mo Mo Mo Mo Mo Mo Mo Mo Mo Mo Mo Mo Mo Mo Mo Mo Mo Mo Mo Mo Mo Mo Mo Mo Mo Mo Mo Mo Mo Mo Mo Mo Mo Mo Mo Mo Mo Mo Mo Mo Mo Mo Mo Mo Mo Mo Mo Mo Mo Mo Mo Mo Mo Mo Mo Mo Mo Mo Mo Mo Mo Mo Mo Mo Mo Mo Mo Mo Mo Mo Mo Mo Mo Mo Mo Mo Mo Mo Mo Mo Mo F", "lowest_form_A": [[2.23, 0.47, 0.0], [0.0, 2.27, 1.36], [0.0, 2.27, 24.51], [6.68, 0.47, 0.0], [4.46, 2.27, 1.36], [4.46, 2.27, 24.51], [6.68, 3.2, 0.0], [4.46, 5.0, 1.36], [4.46, 5.0, 24.51], [6.68, 5.92, 0.0], [4.46, 7.73, 1.36], [4.46, 7.73, 24.51], [11.14, 3.2, 0.0], [8.91, 5.0, 1.36], [8.91, 5.0, 24.51], [11.14, 5.92, 0.0], [8.91, 7.73, 1.36], [8.91, 7.73, 24.51], [2.23, 1.37, 2.6], [-0.0, 0.45, 3.89], [2.22, 2.27, 5.16], [-0.0, 1.36, 6.45], [2.22, 0.45, 7.74], [-0.0, 2.27, 9.03], [2.23, 1.34, 10.3], [-0.04, 0.29, 11.49], [2.42, 2.27, 12.94], [-0.04, 0.29, 14.38], [2.23, 1.34, 15.57], [-0.0, 2.27, 16.84], [2.22, 0.45, 18.13], [-0.0, 1.35, 19.42], [2.22, 2.26, 20.71], [-0.0, 0.45, 21.98], [2.23, 1.37, 23.27], [6.68, 1.37, 2.6], [4.45, 0.45, 3.89], [6.68, 2.27, 5.16], [4.45, 1.36, 6.45], [6.68, 0.45, 7.74], [4.45, 2.27, 9.01], [6.68, 1.35, 10.31], [4.46, 0.45, 11.56], [6.57, 2.28, 12.94], [4.46, 0.45, 14.32], [6.68, 1.35, 15.56], [4.45, 2.27, 16.86], [6.68, 0.45, 18.13], [4.45, 1.36, 19.42], [6.68, 2.26, 20.71], [4.45, 0.44, 21.98], [6.68, 1.37, 23.27], [6.68, 4.1, 2.6], [4.45, 3.17, 3.89], [6.68, 5.0, 5.16], [4.45, 4.08, 6.45], [6.68, 3.18, 7.74], [4.45, 5.0, 9.02], [6.68, 4.09, 10.29], [4.46, 3.17, 11.57], [6.67, 4.98, 12.94], [4.46, 3.17, 14.3], [6.68, 4.09, 15.58], [4.44, 5.0, 16.86], [6.68, 3.18, 18.13], [4.45, 4.08, 19.42], [6.68, 4.99, 20.71], [4.45, 3.17, 21.98], [6.68, 4.1, 23.27], [6.68, 6.83, 2.6], [4.45, 5.9, 3.89], [6.68, 7.73, 5.16], [4.45, 6.82, 6.44], [6.68, 5.91, 7.73], [4.45, 7.72, 9.01], [6.7, 6.8, 10.3], [4.44, 5.9, 11.57], [6.72, 7.66, 12.94], [4.44, 5.89, 14.3], [6.69, 6.8, 15.57], [4.45, 7.72, 16.86], [6.67, 5.91, 18.14], [4.45, 6.81, 19.43], [6.68, 7.72, 20.71], [4.45, 5.9, 21.98], [6.68, 6.83, 23.27], [11.14, 4.1, 2.6], [8.91, 3.17, 3.88], [11.13, 4.99, 5.16], [8.91, 4.08, 6.45], [11.13, 3.18, 7.74], [8.91, 5.02, 8.98], [11.13, 4.09, 10.3], [8.89, 3.33, 11.46], [11.14, 4.99, 12.94], [8.89, 3.33, 14.42], [11.13, 4.08, 15.58], [8.9, 5.02, 16.9], [11.13, 3.18, 18.13], [8.91, 4.08, 19.42], [11.13, 4.99, 20.71], [8.91, 3.17, 21.99], [11.14, 4.1, 23.27], [11.14, 6.83, 2.6], [8.91, 5.9, 3.89], [11.14, 7.72, 5.16], [8.91, 6.82, 6.44], [11.14, 5.91, 7.73], [8.91, 7.73, 9.02], [11.11, 6.79, 10.3], [8.9, 5.92, 11.56], [11.09, 7.71, 12.94], [8.9, 5.92, 14.32], [11.11, 6.79, 15.58], [8.91, 7.73, 16.86], [11.14, 5.91, 18.14], [8.91, 6.82, 19.43], [11.14, 7.72, 20.71], [8.91, 5.9, 21.98], [11.14, 6.83, 23.27], [0.28, 1.89, 12.94]], "top_of_the_easiest_route_A": [[2.23, 0.47, 0.0], [0.0, 2.27, 1.36], [0.0, 2.27, 24.51], [6.68, 0.47, 0.0], [4.46, 2.27, 1.36], [4.46, 2.27, 24.51], [6.68, 3.2, 0.0], [4.46, 5.0, 1.36], [4.46, 5.0, 24.51], [6.68, 5.92, 0.0], [4.46, 7.73, 1.36], [4.46, 7.73, 24.51], [11.14, 3.2, 0.0], [8.91, 5.0, 1.36], [8.91, 5.0, 24.51], [11.14, 5.92, 0.0], [8.91, 7.73, 1.36], [8.91, 7.73, 24.51], [2.23, 1.38, 2.6], [-0.0, 0.46, 3.88], [2.22, 2.29, 5.15], [-0.01, 1.39, 6.44], [2.23, 0.48, 7.7], [-0.01, 2.32, 9.0], [2.22, 1.52, 10.05], [-0.08, 0.47, 11.58], [2.22, 2.47, 13.09], [-0.01, 0.38, 14.34], [2.22, 1.29, 15.58], [-0.0, 2.23, 16.87], [2.22, 0.41, 18.14], [-0.01, 1.33, 19.43], [2.22, 2.24, 20.72], [-0.0, 0.43, 21.99], [2.23, 1.36, 23.27], [6.68, 1.38, 2.6], [4.46, 0.46, 3.88], [6.68, 2.29, 5.16], [4.46, 1.39, 6.44], [6.68, 0.48, 7.75], [4.46, 2.32, 9.0], [6.68, 1.37, 10.32], [4.52, 0.48, 11.58], [6.67, 2.21, 12.97], [4.45, 0.37, 14.34], [6.68, 1.31, 15.57], [4.45, 2.23, 16.87], [6.68, 0.42, 18.14], [4.45, 1.33, 19.43], [6.68, 2.24, 20.71], [4.45, 0.43, 21.99], [6.68, 1.36, 23.27], [6.68, 4.11, 2.6], [4.46, 3.19, 3.88], [6.68, 5.02, 5.16], [4.46, 4.12, 6.44], [6.68, 3.21, 7.74], [4.44, 5.04, 9.02], [6.68, 4.11, 10.32], [4.46, 3.24, 11.56], [6.67, 4.86, 12.98], [4.43, 3.14, 14.31], [6.68, 4.01, 15.59], [4.45, 4.95, 16.88], [6.68, 3.14, 18.15], [4.45, 4.06, 19.43], [6.68, 4.97, 20.71], [4.45, 3.16, 21.99], [6.68, 4.09, 23.27], [6.68, 6.84, 2.6], [4.45, 5.92, 3.89], [6.68, 7.74, 5.16], [4.45, 6.85, 6.45], [6.68, 5.94, 7.74], [4.46, 7.77, 9.03], [6.68, 6.77, 10.29], [4.46, 5.96, 11.58], [6.68, 7.36, 13.18], [4.42, 5.83, 14.34], [6.68, 6.73, 15.62], [4.44, 7.68, 16.87], [6.68, 5.86, 18.16], [4.45, 6.79, 19.43], [6.68, 7.7, 20.72], [4.45, 5.89, 21.99], [6.68, 6.82, 23.27], [11.14, 4.11, 2.6], [8.91, 3.19, 3.88], [11.14, 5.03, 5.15], [8.9, 4.12, 6.44], [11.14, 3.26, 7.68], [8.92, 5.04, 9.02], [11.13, 4.14, 10.31], [8.89, 3.24, 11.56], [11.13, 5.02, 12.97], [8.92, 3.14, 14.32], [11.13, 4.05, 15.64], [8.91, 4.95, 16.88], [11.14, 3.14, 18.15], [8.91, 4.06, 19.43], [11.14, 4.97, 20.72], [8.91, 3.16, 21.99], [11.14, 4.09, 23.27], [11.14, 6.84, 2.6], [8.91, 5.92, 3.89], [11.14, 7.75, 5.16], [8.91, 6.84, 6.45], [11.14, 5.95, 7.74], [8.9, 7.77, 9.03], [11.13, 6.84, 10.32], [8.89, 5.96, 11.58], [11.13, 7.75, 12.94], [8.93, 5.83, 14.34], [11.13, 6.76, 15.59], [8.91, 7.68, 16.87], [11.13, 5.88, 18.16], [8.91, 6.79, 19.43], [11.14, 7.7, 20.72], [8.91, 5.88, 21.99], [11.14, 6.82, 23.27], [2.21, 0.79, 11.92]]}, "run_times": ["search for forms and paths on the learned potential PET-MAD, 19 runs (120 to 129 atoms): 2 to 855 s each on 8 vCPUs (AMD EPYC, Intel Xeon).", "search for forms and paths on the learned potential PET-MAD, 2 runs (119 to 121 atoms): 815 to 1,814 s each on 16 vCPUs (Intel Xeon).", "r²SCAN relaxations of forms, paths and saddles in the DFT code (120 atoms): 2,489 s on 8 vCPUs (Intel Xeon).", "r²SCAN single point, with a search for lower electronic states, in the DFT code, 8 runs (120 to 121 atoms): 50 to 79 s each on one H100.", "PBEsol stresses of the perfect crystal, for its lattice, in the DFT code (1 atoms): 5 s on 16 vCPUs (AMD EPYC).", "PBEsol single point, with a search for lower electronic states, in the DFT code (120 atoms): 25 s on one H100.", "RPBE stresses of the perfect crystal, for its lattice, in the DFT code (1 atoms): 4 s on 16 vCPUs (AMD EPYC).", "RPBE single point, with a search for lower electronic states, in the DFT code (120 atoms): 32 s on one H100.", "r²SCAN relaxations of forms, paths and saddles in the DFT code, 28 runs (121 to 129 atoms): 142 to 1,801 s each on 16 vCPUs (AMD EPYC, Intel Xeon).", "r²SCAN single point, with a search for lower electronic states, in the DFT code, 7 runs (121 to 128 atoms): 310 to 1,378 s each on 16 vCPUs (AMD EPYC, Intel Xeon).", "PBEsol single point, with a search for lower electronic states, in the DFT code, 4 runs (121 to 128 atoms): 219 to 1,265 s each on 16 vCPUs (AMD EPYC, Intel Xeon).", "RPBE single point, with a search for lower electronic states, in the DFT code, 4 runs (121 to 128 atoms): 174 to 499 s each on 16 vCPUs (AMD EPYC, Intel Xeon).", "PBEsol single point, with a search for lower electronic states, in the DFT code, 4 runs (120 to 129 atoms): 28 to 32 s each on one H200.", "RPBE single point, with a search for lower electronic states, in the DFT code, 4 runs (120 to 129 atoms): 16 to 25 s each on one H200.", "r²SCAN single point, with a search for lower electronic states, in the DFT code, 3 runs (128 to 129 atoms): 37 to 40 s each on one H200.", "r²SCAN relaxations of forms, paths and saddles in the DFT code, in which at least one calculation stopped for want of memory, 5 runs: 123 to 433 s each on 8 vCPUs (AMD EPYC).", "r²SCAN relaxations of forms, paths and saddles in the DFT code (129 atoms): 398 s on 32 vCPUs (AMD EPYC)."]}